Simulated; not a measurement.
{"material": "P6₃/mmc Tc(0001) on R-3m SmSI(0001)", "family": "metals on semiconductors and insulators", "design": {"substrate": "SmSI", "film": "Tc", "fit": 1}, "method": "One abrupt interface between two stoichiometric slabs in vacuum, at 0 K, with the film strained to the substrate. Indices are on the axes of each space group's standard setting. Each crystal was relaxed beforehand in r²SCAN+rVV10 in VASP. The learned potential PET-MAD ranked its faces and endings, and with D3 chose the arrangement, and but for magnetic metals and some other magnets set the film's thinning and inner displacements and each slab's far face, which DFT holds as they are. r²SCAN+rVV10 in our DFT code (PAW, 480 eV, dipole correction) relaxed up to 6 Å on each side of the interface, and the same atoms of each slab alone, for up to three pairs of endings. The values are those of the pair with the highest work of separation less the cost of its two cuts, which is the potential's less what the bare slabs gain in DFT. Band edges are those of the unstrained bulk crystals in HSE06, plus any spin–orbit shift from r²SCAN in VASP, lined up by the atoms' potentials in each slab's middle, and followed to the interface along any field there.", "check_against_measurements": {"summary": "The barriers were compared with published measurements on 249 pairs, whatever face was measured and with a pair's two barriers related by its measured gap, and were 0.45 eV off for electrons and 0.53 for holes (root mean square), with the largest misses on wide gaps. Their differences between two substrates under one metal beat predicting none, though for electrons only narrowly without the gaps of over 5 eV, but those between two metals on one substrate didn't: they were 0.44 eV off against 0.38, though 70% of those measured at 0.2 eV or more had the right sign. The works were compared with those of 62 pairs, mostly from liquid drops on ceramics or glass and then raised by 28% (the median by which the solid metals' calculated surface energies exceed their liquids' measured surface tensions), and were 0.76 J/m² too high on average, most of all on nitrides, SiC and diamond, and their differences were worse than predicting none (1.04 against 0.54 J/m²). The dipole is unchecked. Where two metals' barriers were calculated to differ by 0.65 eV or more, the measured difference was typically a third of that, so a ranking of metals is the calculation's, and may not hold in real contacts. The 25 electron barriers that were calculated at 0.6 eV or less, with 1.5 eV or more for holes, were 0.5 eV too low on average. About a fifth of the library was added after this comparison: most of its magnets, ordered alloys and semimetals, every crystal of over 24 atoms, and those with Pr, Nd or a noble gas. Eleven electron barriers with those metals, seven of them Cr's, were then 0.77 eV off, or 0.43 without Cr on BN, which was 2.2 eV too low. Three more were stopped unfinished.", "properties": {"electron barrier": {"bar": "missed, with an error in a change of substrate of 0.63 eV, against a bar of 0.40 and 1.31 for predicting no change", "least_change_taken_as_resolved": "0.65 eV"}, "hole barrier": {"bar": "missed, with an error in a change of substrate of 0.80 eV, against a bar of 0.40 and 1.71 for predicting no change", "least_change_taken_as_resolved": "0.8 eV"}}, "failed": {"a barrier's change between two metals on one substrate": "an error of 0.44 eV, against a bar of 0.40 and 0.38 for predicting no change", "work of separation": "an error in a change of 1.04 J/m², against a bar of 0.45 and 0.54 for predicting no change"}}, "known_limit": "Against measurements of liquid metals on crystals with a gap, this method's works of separation did worse than predicting no change. They are those of ideal, clean faces, and can be many times the measured ones, above all on diamond, SiC and nitrides. Where our DFT code holds a lanthanide's 4f shell in the core, it uses pslibrary's PAW files with an added f projector. That projector was set by agreement with VASP, so a repeat in VASP isn't wholly independent.", "warnings": ["The 4f electrons of Sm are held in the core, as for a trivalent atom, by pslibrary's PAW files with an added f projector that was set by agreement with VASP.", "Nothing tests how far the two crystals would react in time, or whether this interface could be grown. Other faces, endings or oxygen contents can give very different values."], "substrate": {"formula": "SmSI", "space_group": "R-3m", "lattice_lengths_A": [4.557, 4.557, 32.732], "face": "(0001)", "cells_in_the_ending": 1, "outer_planes_before_relaxing": "I, Sm at 2.0 Å, S at 2.8 Å", "on_the_relaxed_bare_face": "each element's outermost atom lies at a depth of 0.0 Å for I, 2.0 Å for Sm and 2.8 Å for S", "hse06_gap_eV": 3.18, "r2scan_rvv10_gap_without_spin_orbit_coupling_eV": 2.68, "spin_orbit_coupling_included": true, "bare_ionisation_energy_eV": 6.58, "bare_electron_affinity_eV": 3.4}, "film": {"formula": "Tc", "space_group": "P6_3/mmc", "lattice_lengths_A": [2.733, 2.733, 4.377], "face": "(0001)", "cells_in_the_ending": 1, "outer_planes_before_relaxing": "Tc, Tc at 2.2 Å", "note": "The lattice lengths are the unstrained crystal's, and the bare levels the strained film's.", "bare_work_function_eV": 4.94}, "fit": "3 cells of Tc(0001) on 1 of SmSI(0001), with [01-10] along [1-210], in 18.0 Å² and 30 atoms; the film is strained by −3.8% and −3.8% in the plane and +2.5% along its normal", "values": {"electron_barrier_eV": 0.44, "hole_barrier_eV": 2.74, "work_of_separation_J_per_m2": 0.49, "shortest_distance_across_A": 2.94, "interface_dipole_eV": 1.09}, "standard_errors": {}, "definitions": {"electron_barrier_eV": "The substrate's conduction edge less the Fermi level.", "hole_barrier_eV": "The Fermi level less the substrate's valence edge.", "work_of_separation_J_per_m2": "The energy to part the interface into two relaxed slabs, with the film still strained.", "shortest_distance_across_A": "The shortest distance between an atom of the substrate and one of the film.", "interface_dipole_eV": "How far joining raises the film's levels against the substrate's, from where a common vacuum level puts them."}, "search": ["the learned potential PET-MAD, with D3's dispersion, relaxed 32 placings, and has a work of separation of 0.54 J/m² for this one", "SmSI ends, before relaxing and in one cell of its face, in I, Sm at 2.0 Å, S at 2.8 Å", "Tc ends, before relaxing and in one cell of its face, in Tc, Tc at 2.2 Å", "the potential has no spin, and was given Y in place of Sm"], "other_endings": [], "bonding": "shortest distance across 2.94 Å (Tc–I, the film's atom first); contacts within 1.17 times their covalent radii and 0.7 Å of both atoms' shortest: Tc–I 5.6 per nm² at 2.94 Å", "structure": {"cell_A": [[4.557, 0.0, 0.0], [-2.278, 3.946, 0.0], [0.0, 0.0, 46.08]], "symbols": "I Sm S S Sm I I Sm S S Sm I Tc Tc Tc Tc Tc Tc Tc Tc Tc Tc Tc Tc Tc Tc Tc Tc Tc Tc", "substrate_atoms": 12, "positions_from_the_learned_potential_A": [[-0.0, 0.0, 6.92], [-0.0, 2.63, 8.86], [2.28, 1.32, 9.58], [-0.0, 2.63, 11.59], [2.28, 1.32, 12.35], [0.0, 0.0, 14.35], [-0.0, 2.63, 17.67], [2.28, 1.32, 19.67], [0.0, 0.0, 20.43], [2.28, 1.32, 22.48], [-0.0, 0.0, 23.11], [0.0, 2.63, 25.1], [3.04, 0.04, 39.16], [2.28, 1.36, 36.98], [3.04, 0.04, 34.73], [2.28, 1.36, 32.51], [3.04, 0.03, 30.27], [2.28, 1.35, 28.13], [0.77, 1.35, 39.16], [0.01, 2.67, 36.98], [0.76, 1.36, 34.73], [0.0, 2.67, 32.53], [0.76, 1.37, 30.26], [0.0, 2.67, 28.02], [-1.51, 2.67, 39.16], [0.01, 0.04, 36.98], [-1.51, 2.67, 34.73], [0.0, 0.04, 32.51], [-1.5, 2.67, 30.26], [0.0, 0.04, 28.13]], "relaxed_positions_A": [[-0.0, 0.0, 6.92], [-0.0, 2.63, 8.86], [2.28, 1.32, 9.58], [0.0, 2.63, 11.59], [2.28, 1.32, 12.35], [0.0, 0.0, 14.35], [0.0, 2.63, 17.67], [2.28, 1.32, 19.67], [0.0, 0.0, 20.43], [2.28, 1.31, 22.5], [0.0, 0.0, 23.22], [0.01, 2.63, 25.25], [3.03, 0.02, 39.28], [2.27, 1.34, 37.09], [3.03, 0.02, 34.85], [2.27, 1.34, 32.67], [3.04, 0.04, 30.33], [2.28, 1.36, 28.28], [0.75, 1.34, 39.28], [-0.01, 2.66, 37.09], [0.75, 1.34, 34.85], [-0.0, 2.66, 32.72], [0.76, 1.37, 30.33], [0.01, 2.68, 28.19], [-1.52, 2.65, 39.28], [-0.01, 0.03, 37.09], [-1.53, 2.65, 34.85], [-0.01, 0.03, 32.67], [-1.51, 2.68, 30.33], [0.01, 0.05, 28.28]], "largest_force_eV_per_A": 0.031}, "run_times": ["structure search with the learned potential PET-MAD and D3 (30 atoms): 53 s on 16 vCPUs (AMD EPYC).", "r²SCAN+rVV10 potentials and edges of a bulk crystal in our DFT code (6 atoms): 8 s on 16 vCPUs (AMD EPYC).", "HSE06 band edges of a bulk crystal in our DFT code (6 atoms): 45 s on 16 vCPUs (AMD EPYC).", "r²SCAN+rVV10 relaxation of a slab in our DFT code, 3 runs (12 to 30 atoms): 30 to 97 s each on 16 vCPUs (AMD EPYC).", "r²SCAN+rVV10 single point of a slab in our DFT code, 3 runs (12 to 30 atoms): 15 to 65 s each on 16 vCPUs (AMD EPYC)."]}